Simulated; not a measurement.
{"material": "I4/mcm W₂B(101) on Cmc2₁ Si₂N₂O(100)", "family": "metals on semiconductors and insulators", "design": {"substrate": "Si2N2O", "film": "W2B", "fit": 1}, "method": "One abrupt interface between two stoichiometric slabs in vacuum, at 0 K, with the film strained to the substrate. Indices are on the axes of each space group's standard setting. Each crystal was relaxed beforehand in r²SCAN+rVV10 in VASP. The learned potential PET-MAD ranked its faces and endings, and with D3 chose the arrangement, and but for magnetic metals and some other magnets set the film's thinning and inner displacements and each slab's far face, which DFT holds as they are. r²SCAN+rVV10 in our DFT code (PAW, 480 eV, dipole correction) relaxed up to 6 Å on each side of the interface, and the same atoms of each slab alone, for up to three pairs of endings. The values are those of the pair with the highest work of separation less the cost of its two cuts, which is the potential's less what the bare slabs gain in DFT. That pair's bare substrate is then looked up in a table, made once beforehand, of the slabs that this library's calculations relaxed for the same cut of that face. The lowest in the same cell and on the same k-mesh is taken, unless one on another mesh, or in a smaller cell that tiles this one, is clearly lower. Any with more paired anions is passed over. The table's slab is run as it stands, in this cell and on this k-mesh, and here it's 0.39 J/m² lower than the search's own. So the work of separation, the substrate's bare levels and the dipole are that slab's. The bare film is the search's own, and may not be its lowest. The field that carries the joined cell's band edges to the interface is still fitted with the search's own slab. Band edges are those of the unstrained bulk crystals in HSE06, plus any spin–orbit shift, lined up by the atoms' potentials in each slab's middle, and followed to the interface along any field there.", "check_against_measurements": {"summary": "The barriers were compared with published measurements on 249 pairs, whatever face was measured and with a pair's two barriers related by its measured gap, and were 0.45 eV off for electrons and 0.53 for holes (root mean square), with the largest misses on wide gaps. Their differences between two substrates under one metal beat predicting none, though for electrons only narrowly without the gaps of over 5 eV, but those between two metals on one substrate didn't: they were 0.44 eV off against 0.38, though 70% of those measured at 0.2 eV or more had the right sign. The works were compared with those of 62 pairs, mostly from liquid drops on ceramics or glass and then raised by 28% (the median by which the solid metals' calculated surface energies exceed their liquids' measured surface tensions), and were 0.76 J/m² too high on average, most of all on nitrides, SiC and diamond, and their differences were worse than predicting none (1.04 against 0.54 J/m²). The dipole is unchecked. Where two metals' barriers were calculated to differ by 0.65 eV or more, the measured difference was typically a third of that, so a ranking of metals is the calculation's, and may not hold in real contacts. The 25 electron barriers that were calculated at 0.6 eV or less, with 1.5 eV or more for holes, were 0.5 eV too low on average. About a fifth of the library was added after this comparison: most of its magnets, ordered alloys and semimetals, every crystal of over 24 atoms, and those with Pr, Nd or a noble gas. Eleven electron barriers with those metals, seven of them Cr's, were then 0.77 eV off, or 0.43 without Cr on BN, which was 2.2 eV too low. Three more were stopped unfinished.", "properties": {"electron barrier": {"bar": "missed, with an error in a change of substrate of 0.63 eV, against a bar of 0.40 and 1.31 for predicting no change", "least_change_taken_as_resolved": "0.65 eV"}, "hole barrier": {"bar": "missed, with an error in a change of substrate of 0.80 eV, against a bar of 0.40 and 1.71 for predicting no change", "least_change_taken_as_resolved": "0.8 eV"}}, "failed": {"a barrier's change between two metals on one substrate": "an error of 0.44 eV, against a bar of 0.40 and 0.38 for predicting no change", "work of separation": "an error in a change of 1.04 J/m², against a bar of 0.45 and 0.54 for predicting no change"}}, "known_limit": "Against measurements of liquid metals on crystals with a gap, this method's works of separation did worse than predicting no change. They are those of ideal, clean faces, and can be many times the measured ones, above all on diamond, SiC and nitrides.", "warnings": ["Nothing tests how far the two crystals would react in time, or whether this interface could be grown. Other faces, endings or oxygen contents can give very different values."], "caution": "Some of these results are doubtful; see the notes after them.", "substrate": {"formula": "Si2N2O", "space_group": "Cmc2_1", "lattice_lengths_A": [8.874, 5.489, 4.849], "face": "(100)", "cells_in_the_ending": 1, "outer_planes_before_relaxing": "O, Si₂ at 1.6 Å, N₂ at 1.9 Å, N₂ at 2.5 Å (the cut goes through a plane of O₂, and leaves it partly filled, with O)", "on_the_relaxed_bare_face": "each element's outermost atom lies at a depth of 0.0 Å for O, 1.2 Å for Si and 1.4 Å for N", "hse06_gap_eV": 6.65, "r2scan_rvv10_gap_without_spin_orbit_coupling_eV": 5.54, "spin_orbit_coupling_included": false, "bare_ionisation_energy_eV": 8.06, "bare_electron_affinity_eV": 1.41}, "film": {"formula": "W2B", "space_group": "I4/mcm", "lattice_lengths_A": [5.542, 5.542, 4.753], "face": "(101)", "cells_in_the_ending": 1, "outer_planes_before_relaxing": "WB, W at 0.6 Å, WB at 1.9 Å, W at 2.4 Å", "on_the_relaxed_bare_face": "each element's outermost atom lies at a depth of 0.0 Å for W and 0.0 Å for B", "note": "The lattice lengths are the unstrained crystal's, and the bare levels the strained film's.", "bare_work_function_eV": 4.45}, "fit": "4 cells of W₂B(101) on 3 of Si₂N₂O(100), with [010] along [010], in 79.9 Å² and 234 atoms; the film is strained by −0.4% and −0.9% in the plane and +0.7% along its normal", "values": {"electron_barrier_eV": 3.95, "hole_barrier_eV": 2.71, "work_of_separation_J_per_m2": 2.77, "shortest_distance_across_A": 2.01, "interface_dipole_eV": -0.91}, "standard_errors": {}, "definitions": {"electron_barrier_eV": "The substrate's conduction edge less the Fermi level.", "hole_barrier_eV": "The Fermi level less the substrate's valence edge.", "work_of_separation_J_per_m2": "The energy to part the interface into two relaxed slabs, with the film still strained.", "shortest_distance_across_A": "The shortest distance between an atom of the substrate and one of the film.", "interface_dipole_eV": "How far joining raises the film's levels against the substrate's, from where a common vacuum level puts them."}, "search": ["the learned potential PET-MAD, with D3's dispersion, relaxed 32 placings, and has a work of separation of 2.90 J/m² for this one, against its own bare slabs", "Si₂N₂O ends, before relaxing and in one cell of its face, in O, Si₂ at 1.6 Å, N₂ at 1.9 Å, N₂ at 2.5 Å (the cut goes through a plane of O₂, and leaves it partly filled, with O)", "W₂B ends, before relaxing and in one cell of its face, in WB, W at 0.6 Å, WB at 1.9 Å, W at 2.4 Å"], "other_endings": [], "bonding": "shortest distance across 2.01 Å (W–O, the film's atom first); contacts within 1.17 times their covalent radii and 0.7 Å of both atoms' shortest: W–O 7.5 per nm² at 2.01–2.15 Å, B–Si 1.3 per nm² at 2.09 Å, W–Si 2.5 per nm² at 2.62–2.71 Å", "structure": {"cell_A": [[0.0, 5.489, 0.0], [-14.547, 0.0, 0.0], [0.0, 0.0, 48.0]], "symbols": "O Si Si N N N N Si Si O O Si Si N N N N Si Si O O Si Si N N N N Si Si O O Si Si N N N N Si Si O O Si Si N N N N Si Si O O Si Si N N N N Si Si O O Si Si N N N N Si Si O O Si Si N N N N Si Si O O Si Si N N N N Si Si O O Si Si N N N N Si Si O O Si Si N N N N Si Si O O Si Si N N N N Si Si O O Si Si N N N N Si Si O O Si Si N N N N Si Si O O Si Si N N N N Si Si O W B W W B W W B W W B W W B W W B W W B W W B W W B W W B W W B W W B W W B W W B W W B W W B W W B W W B W W B W W B W W B W W B W W B W W B W W B W W B W W B W W B W", "substrate_atoms": 150, "positions_from_the_learned_potential_A": [[-9.36, 1.61, 6.74], [-4.79, 1.88, 8.2], [-7.3, 3.49, 8.76], [-6.48, 2.06, 8.78], [-8.94, 3.45, 8.8], [-8.95, 0.74, 9.39], [-6.49, 4.84, 9.29], [-7.29, 0.85, 9.7], [-4.82, 4.72, 9.7], [-9.47, 4.32, 11.27], [-6.99, 1.15, 11.27], [-4.85, 4.66, 12.84], [-7.27, 0.83, 12.84], [-6.52, 4.81, 13.2], [-8.95, 0.68, 13.2], [-8.95, 3.43, 13.78], [-6.52, 2.06, 13.78], [-7.27, 3.57, 14.14], [-4.85, 1.91, 14.14], [-9.44, 1.57, 15.71], [-7.02, 3.92, 15.71], [-4.85, 1.91, 17.27], [-7.27, 3.57, 17.27], [-6.52, 2.06, 17.64], [-8.95, 3.43, 17.64], [-8.95, 0.68, 18.21], [-6.52, 4.81, 18.21], [-7.27, 0.83, 18.58], [-4.85, 4.66, 18.58], [-9.44, 4.32, 20.14], [-7.02, 1.17, 20.14], [-4.85, 4.66, 21.71], [-7.27, 0.83, 21.71], [-6.52, 4.81, 22.07], [-8.95, 0.68, 22.07], [-8.95, 3.43, 22.65], [-6.52, 2.06, 22.65], [-7.27, 3.57, 23.01], [-4.85, 1.91, 23.01], [-9.4, 1.56, 24.55], [-7.07, 3.85, 24.59], [-4.83, 1.84, 26.15], [-7.28, 3.44, 26.15], [-6.52, 1.94, 26.5], [-8.94, 3.27, 26.59], [-8.99, 0.49, 26.94], [-6.49, 4.67, 27.02], [-7.31, 0.64, 27.27], [-4.82, 4.56, 27.56], [-7.34, 0.82, 28.9], [-4.51, 1.61, 6.74], [-14.49, 1.88, 8.2], [-2.45, 3.49, 8.76], [-1.63, 2.06, 8.78], [-4.09, 3.45, 8.8], [-4.1, 0.74, 9.39], [-1.65, 4.84, 9.29], [-2.44, 0.85, 9.7], [-14.52, 4.72, 9.7], [-4.63, 4.32, 11.27], [-2.14, 1.15, 11.27], [-0.0, 4.66, 12.84], [-2.43, 0.83, 12.84], [-1.68, 4.81, 13.2], [-4.1, 0.68, 13.2], [-4.1, 3.43, 13.78], [-1.68, 2.06, 13.78], [-2.43, 3.57, 14.14], [-0.0, 1.91, 14.14], [-4.59, 1.57, 15.71], [-2.17, 3.92, 15.71], [-0.0, 1.91, 17.27], [-2.43, 3.57, 17.27], [-1.68, 2.06, 17.64], [-4.1, 3.43, 17.64], [-4.1, 0.68, 18.21], [-1.68, 4.81, 18.21], [-2.43, 0.83, 18.58], [-0.0, 4.66, 18.58], [-4.59, 4.32, 20.14], [-2.17, 1.17, 20.14], [-0.0, 4.66, 21.71], [-2.43, 0.83, 21.71], [-1.68, 4.81, 22.07], [-4.1, 0.68, 22.07], [-4.1, 3.43, 22.65], [-1.68, 2.06, 22.65], [-2.43, 3.57, 23.01], [-0.0, 1.91, 23.01], [-4.6, 1.57, 24.57], [-2.2, 3.94, 24.59], [-14.51, 1.87, 26.16], [-2.4, 3.54, 26.16], [-1.65, 2.0, 26.39], [-4.07, 3.33, 26.57], [-4.08, 0.57, 26.99], [-1.65, 4.76, 27.13], [-2.43, 0.8, 27.34], [-14.54, 4.6, 27.72], [-2.3, 1.47, 28.84], [-14.21, 1.61, 6.74], [-9.64, 1.88, 8.2], [-12.15, 3.49, 8.76], [-11.33, 2.06, 8.78], [-13.79, 3.45, 8.8], [-13.8, 0.74, 9.39], [-11.34, 4.84, 9.29], [-12.14, 0.85, 9.7], [-9.67, 4.72, 9.7], [-14.32, 4.32, 11.27], [-11.84, 1.15, 11.27], [-9.7, 4.66, 12.84], [-12.12, 0.83, 12.84], [-11.37, 4.81, 13.2], [-13.8, 0.68, 13.2], [-13.8, 3.43, 13.78], [-11.37, 2.06, 13.78], [-12.12, 3.57, 14.14], [-9.7, 1.91, 14.14], [-14.29, 1.57, 15.71], [-11.87, 3.92, 15.71], [-9.7, 1.91, 17.27], [-12.12, 3.57, 17.27], [-11.37, 2.06, 17.64], [-13.8, 3.43, 17.64], [-13.8, 0.68, 18.21], [-11.37, 4.81, 18.21], [-12.12, 0.83, 18.58], [-9.7, 4.66, 18.58], [-14.29, 4.32, 20.14], [-11.87, 1.17, 20.14], [-9.7, 4.66, 21.71], [-12.12, 0.83, 21.71], [-11.37, 4.81, 22.07], [-13.8, 0.68, 22.07], [-13.8, 3.43, 22.65], [-11.37, 2.06, 22.65], [-12.12, 3.57, 23.01], [-9.7, 1.91, 23.01], [-14.21, 1.59, 24.58], [-11.91, 3.92, 24.6], [-9.71, 1.8, 26.11], [-12.16, 3.5, 26.15], [-11.4, 1.96, 26.37], [-13.8, 3.38, 26.62], [-13.77, 0.64, 27.15], [-11.39, 4.65, 27.18], [-12.07, 0.75, 27.38], [-9.68, 4.51, 27.58], [-11.37, 1.07, 28.85], [-5.42, 2.12, 41.26], [-3.92, 3.83, 41.17], [-6.07, 4.81, 40.86], [-3.85, 0.17, 39.7], [-2.4, 3.8, 39.26], [-4.56, 2.9, 39.02], [-5.99, 4.74, 37.79], [-8.15, 3.82, 37.53], [-3.04, 4.76, 37.22], [-4.47, 2.9, 35.99], [-6.62, 3.83, 35.7], [-5.15, 0.16, 35.41], [-2.96, 4.73, 34.2], [-5.16, 3.81, 33.94], [-7.28, 4.78, 33.58], [-5.02, 0.14, 32.47], [-3.49, 3.78, 32.06], [-5.72, 2.97, 31.71], [-7.21, 4.85, 30.45], [-2.21, 3.87, 30.49], [-4.3, 4.75, 30.11], [-9.05, 4.86, 41.26], [-7.55, 1.08, 41.17], [-9.7, 2.06, 40.86], [-7.49, 2.92, 39.7], [-6.03, 1.06, 39.26], [-8.2, 0.15, 39.02], [-9.62, 2.0, 37.79], [-11.78, 1.08, 37.53], [-6.67, 2.02, 37.22], [-8.1, 0.15, 35.99], [-10.26, 1.08, 35.7], [-8.78, 2.9, 35.41], [-6.61, 2.0, 34.15], [-8.79, 1.07, 33.92], [-10.92, 2.0, 33.58], [-8.68, 2.88, 32.43], [-7.14, 1.1, 31.96], [-9.39, 0.16, 31.69], [-10.71, 2.22, 30.45], [-5.56, 1.07, 30.52], [-7.99, 2.34, 30.05], [-12.69, 2.12, 41.26], [-11.19, 3.83, 41.17], [-13.34, 4.81, 40.86], [-11.13, 0.17, 39.7], [-9.67, 3.8, 39.26], [-11.83, 2.9, 39.02], [-13.26, 4.74, 37.79], [-0.87, 3.82, 37.53], [-10.31, 4.76, 37.22], [-11.74, 2.9, 35.99], [-13.9, 3.83, 35.7], [-12.42, 0.16, 35.41], [-10.22, 4.76, 34.18], [-12.38, 3.83, 33.88], [-14.54, 4.76, 33.59], [-12.33, 0.15, 32.34], [-10.83, 3.83, 32.13], [-12.99, 2.93, 31.71], [-14.52, 4.66, 30.46], [-9.36, 4.06, 29.6], [-11.43, 4.85, 30.08], [-1.78, 4.86, 41.26], [-0.28, 1.08, 41.17], [-2.43, 2.06, 40.86], [-0.22, 2.92, 39.7], [-13.31, 1.06, 39.26], [-0.92, 0.15, 39.02], [-2.35, 2.0, 37.79], [-4.51, 1.08, 37.53], [-13.95, 2.02, 37.22], [-0.83, 0.15, 35.99], [-2.99, 1.08, 35.7], [-1.51, 2.9, 35.41], [-13.86, 2.01, 34.16], [-1.52, 1.07, 33.97], [-3.64, 2.03, 33.61], [-1.38, 2.85, 32.41], [-14.44, 1.03, 32.0], [-2.1, 0.15, 31.84], [-3.48, 1.95, 30.55], [-13.37, 1.05, 30.57], [-0.72, 2.05, 30.05]], "relaxed_positions_A": [[-9.36, 1.61, 6.74], [-4.79, 1.88, 8.2], [-7.3, 3.49, 8.76], [-6.48, 2.06, 8.78], [-8.94, 3.45, 8.8], [-8.95, 0.74, 9.39], [-6.49, 4.84, 9.29], [-7.29, 0.85, 9.7], [-4.82, 4.72, 9.7], [-9.47, 4.32, 11.27], [-6.99, 1.15, 11.27], [-4.85, 4.66, 12.84], [-7.27, 0.83, 12.84], [-6.52, 4.81, 13.2], [-8.95, 0.68, 13.2], [-8.95, 3.43, 13.78], [-6.52, 2.06, 13.78], [-7.27, 3.57, 14.14], [-4.85, 1.91, 14.14], [-9.44, 1.57, 15.71], [-7.02, 3.92, 15.71], [-4.85, 1.91, 17.27], [-7.27, 3.57, 17.27], [-6.52, 2.06, 17.64], [-8.95, 3.43, 17.64], [-8.95, 0.68, 18.21], [-6.52, 4.81, 18.21], [-7.27, 0.83, 18.58], [-4.85, 4.66, 18.58], [-9.44, 4.32, 20.14], [-7.02, 1.17, 20.14], [-4.85, 4.66, 21.71], [-7.27, 0.83, 21.71], [-6.52, 4.81, 22.07], [-8.95, 0.68, 22.07], [-8.95, 3.43, 22.65], [-6.52, 2.06, 22.65], [-7.27, 3.57, 23.01], [-4.85, 1.91, 23.01], [-9.39, 1.54, 24.55], [-7.05, 3.86, 24.59], [-4.84, 1.85, 26.14], [-7.29, 3.46, 26.14], [-6.53, 1.95, 26.5], [-8.96, 3.29, 26.57], [-9.0, 0.51, 26.97], [-6.51, 4.67, 27.05], [-7.32, 0.65, 27.29], [-4.83, 4.57, 27.58], [-7.33, 0.82, 28.93], [-4.51, 1.61, 6.74], [-14.49, 1.88, 8.2], [-2.45, 3.49, 8.76], [-1.63, 2.06, 8.78], [-4.09, 3.45, 8.8], [-4.1, 0.74, 9.39], [-1.65, 4.84, 9.29], [-2.44, 0.85, 9.7], [-14.52, 4.72, 9.7], [-4.63, 4.32, 11.27], [-2.14, 1.15, 11.27], [-0.0, 4.66, 12.84], [-2.43, 0.83, 12.84], [-1.68, 4.81, 13.2], [-4.1, 0.68, 13.2], [-4.1, 3.43, 13.78], [-1.68, 2.06, 13.78], [-2.43, 3.57, 14.14], [-0.0, 1.91, 14.14], [-4.59, 1.57, 15.71], [-2.17, 3.92, 15.71], [-0.0, 1.91, 17.27], [-2.43, 3.57, 17.27], [-1.68, 2.06, 17.64], [-4.1, 3.43, 17.64], [-4.1, 0.68, 18.21], [-1.68, 4.81, 18.21], [-2.43, 0.83, 18.58], [-0.0, 4.66, 18.58], [-4.59, 4.32, 20.14], [-2.17, 1.17, 20.14], [-0.0, 4.66, 21.71], [-2.43, 0.83, 21.71], [-1.68, 4.81, 22.07], [-4.1, 0.68, 22.07], [-4.1, 3.43, 22.65], [-1.68, 2.06, 22.65], [-2.43, 3.57, 23.01], [-0.0, 1.91, 23.01], [-4.6, 1.57, 24.57], [-2.2, 3.94, 24.59], [-14.51, 1.88, 26.16], [-2.41, 3.55, 26.16], [-1.66, 2.01, 26.4], [-4.08, 3.34, 26.56], [-4.09, 0.58, 26.99], [-1.66, 4.77, 27.14], [-2.44, 0.8, 27.33], [-14.54, 4.61, 27.73], [-2.3, 1.45, 28.85], [-14.21, 1.61, 6.74], [-9.64, 1.88, 8.2], [-12.15, 3.49, 8.76], [-11.33, 2.06, 8.78], [-13.79, 3.45, 8.8], [-13.8, 0.74, 9.39], [-11.34, 4.84, 9.29], [-12.14, 0.85, 9.7], [-9.67, 4.72, 9.7], [-14.32, 4.32, 11.27], [-11.84, 1.15, 11.27], [-9.7, 4.66, 12.84], [-12.12, 0.83, 12.84], [-11.37, 4.81, 13.2], [-13.8, 0.68, 13.2], [-13.8, 3.43, 13.78], [-11.37, 2.06, 13.78], [-12.12, 3.57, 14.14], [-9.7, 1.91, 14.14], [-14.29, 1.57, 15.71], [-11.87, 3.92, 15.71], [-9.7, 1.91, 17.27], [-12.12, 3.57, 17.27], [-11.37, 2.06, 17.64], [-13.8, 3.43, 17.64], [-13.8, 0.68, 18.21], [-11.37, 4.81, 18.21], [-12.12, 0.83, 18.58], [-9.7, 4.66, 18.58], [-14.29, 4.32, 20.14], [-11.87, 1.17, 20.14], [-9.7, 4.66, 21.71], [-12.12, 0.83, 21.71], [-11.37, 4.81, 22.07], [-13.8, 0.68, 22.07], [-13.8, 3.43, 22.65], [-11.37, 2.06, 22.65], [-12.12, 3.57, 23.01], [-9.7, 1.91, 23.01], [-14.22, 1.59, 24.58], [-11.91, 3.93, 24.6], [-9.72, 1.81, 26.11], [-12.16, 3.51, 26.15], [-11.4, 1.96, 26.38], [-13.8, 3.39, 26.63], [-13.77, 0.65, 27.16], [-11.39, 4.66, 27.19], [-12.07, 0.76, 27.38], [-9.68, 4.5, 27.6], [-11.39, 1.09, 28.86], [-5.41, 2.1, 41.29], [-3.91, 3.82, 41.2], [-6.06, 4.79, 40.89], [-3.85, 0.16, 39.73], [-2.39, 3.79, 39.29], [-4.55, 2.89, 39.05], [-5.98, 4.73, 37.82], [-8.14, 3.81, 37.56], [-3.03, 4.75, 37.25], [-4.46, 2.89, 36.02], [-6.62, 3.82, 35.73], [-5.14, 0.15, 35.44], [-2.95, 4.73, 34.22], [-5.16, 3.8, 33.98], [-7.27, 4.78, 33.59], [-5.01, 0.1, 32.49], [-3.47, 3.75, 32.07], [-5.69, 2.94, 31.77], [-7.2, 4.84, 30.5], [-2.18, 3.82, 30.51], [-4.26, 4.71, 30.13], [-9.05, 4.85, 41.29], [-7.55, 1.07, 41.2], [-9.7, 2.05, 40.89], [-7.49, 2.9, 39.73], [-6.03, 1.05, 39.29], [-8.19, 0.14, 39.05], [-9.62, 1.99, 37.82], [-11.78, 1.07, 37.56], [-6.67, 2.0, 37.25], [-8.1, 0.14, 36.02], [-10.26, 1.07, 35.73], [-8.78, 2.89, 35.44], [-6.59, 1.98, 34.17], [-8.78, 1.06, 33.93], [-10.91, 2.0, 33.6], [-8.65, 2.86, 32.45], [-7.09, 1.1, 31.95], [-9.37, 0.15, 31.69], [-10.74, 2.19, 30.52], [-5.52, 1.05, 30.55], [-8.02, 2.3, 30.09], [-12.68, 2.1, 41.29], [-11.18, 3.82, 41.2], [-13.33, 4.79, 40.89], [-11.12, 0.16, 39.73], [-9.66, 3.79, 39.29], [-11.83, 2.89, 39.05], [-13.25, 4.73, 37.82], [-0.87, 3.81, 37.56], [-10.3, 4.75, 37.25], [-11.73, 2.89, 36.02], [-13.89, 3.82, 35.73], [-12.41, 0.15, 35.44], [-10.21, 4.75, 34.19], [-12.37, 3.82, 33.91], [-14.52, 4.76, 33.62], [-12.31, 0.14, 32.37], [-10.82, 3.83, 32.12], [-13.0, 2.92, 31.74], [-14.48, 4.68, 30.44], [-9.36, 4.04, 29.61], [-11.46, 4.85, 30.09], [-1.77, 4.85, 41.29], [-0.27, 1.07, 41.2], [-2.42, 2.05, 40.89], [-0.21, 2.9, 39.73], [-13.3, 1.05, 39.29], [-0.92, 0.14, 39.05], [-2.34, 1.99, 37.82], [-4.5, 1.07, 37.56], [-13.94, 2.0, 37.25], [-0.82, 0.14, 36.02], [-2.98, 1.07, 35.73], [-1.5, 2.89, 35.44], [-13.85, 2.0, 34.19], [-1.5, 1.06, 34.0], [-3.61, 2.01, 33.61], [-1.35, 2.83, 32.44], [-14.42, 1.02, 32.04], [-2.07, 0.13, 31.84], [-3.46, 1.94, 30.55], [-13.3, 1.05, 30.57], [-0.71, 1.97, 30.08]], "largest_force_eV_per_A": 0.033}, "notes_on_the_results": {"warnings": ["Alone, the slab of Si₂N₂O has states deep in its gap, as a face that isn't fully reconstructed does. Its bare levels, the dipole and the work may therefore be far from a real surface's, and so may the line-up where the crystals hardly bond.", "Alone, the slab of Si₂N₂O has rearranged, moving an atom of O by 1.6 Å. Its bare levels are that slab's, and the work is measured against it.", "The method joins the film to the table's slab again only where under 0.5 J/m² of work is left, so this joined cell is the search's own, and may not be the lowest. A lower one would have a higher work, and could have another line-up and dipole.", "The comparison with measurements had each search's own bare slabs and joined cell, so it doesn't test a work that is found this way."]}, "run_times": ["structure search with the learned potential PET-MAD and D3 (234 atoms): 705 s on 16 vCPUs (AMD EPYC).", "r²SCAN+rVV10 potentials and edges of a bulk crystal in our DFT code (10 atoms): 12 s on 16 vCPUs (AMD EPYC).", "HSE06 band edges of a bulk crystal in our DFT code (10 atoms): 7 s on 16 vCPUs (AMD EPYC).", "r²SCAN+rVV10 relaxation of a slab in our DFT code, 3 runs (84 to 234 atoms): 57 to 836 s each on 16 vCPUs (AMD EPYC).", "r²SCAN+rVV10 single point of a slab in our DFT code, 3 runs (84 to 234 atoms): 42 to 298 s each on 16 vCPUs (AMD EPYC, Intel Xeon).", "r²SCAN+rVV10 single point of the table's slab in our DFT code (150 atoms): 127 s on 16 vCPUs (Intel Xeon).", "HSE06 band edges of Si₂N₂O, at listed points and over the zone, in our DFT code (10 atoms): 11 s on 16 vCPUs (AMD EPYC)."]}